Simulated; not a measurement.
{"formula": "Y7FeBr12", "space_group": "P-1", "property": "Bader charges", "method": {"name": "r²SCAN+rVV10, with Bader's analysis of the density", "program": "our DFT code", "known_error": "In our tests on over 100 crystals, our DFT code's and VASP's mean charges of an element differed by 0.01 e in the median, and by about 0.3 e at most, in perchlorates, where our DFT code's match a calculation with all the electrons."}, "notes": ["Sites are numbered by element in the order of the structure's list, and are given only where an element's atoms differ by 0.05 e or more.", "A Bader charge is not an oxidation state: in a salt it's usually smaller, and in an alloy it also counts how the atoms share the space.", "Our own script averages the atoms' charges, and gives any maximum of the density on a bond between two like atoms of a non-metal or metalloid to those atoms.", "The remaining notes are on the crystal's structure and ground state.", "Without a U, the gap in r²SCAN+rVV10 of a compound with moments on an open d shell can be several times too narrow.", "r²SCAN+rVV10 can choose the wrong magnetic order, or give one to a crystal that really has none."], "caution": "The crystal's structure or ground state is in some doubt; see the notes after the results.", "structure": {"cell": {"a": 8.985, "b": 9.02, "c": 15.703, "alpha": 94.15, "beta": 94.15, "gamma": 107.16}, "sites": [["Y", "2i", 0.0246, 0.7378, 0.0513], ["Y", "2i", 0.0556, 0.1261, 0.1518], ["Y", "2i", 0.2055, 0.4126, 0.5133], ["Y", "2i", 0.2548, 0.2559, 0.745], ["Y", "2i", 0.2974, 0.0887, 0.988], ["Y", "2i", 0.449, 0.373, 0.3457], ["Y", "2i", 0.4747, 0.7614, 0.4487], ["Fe", "1a", 0, 0, 0], ["Fe", "1h", 0.5, 0.5, 0.5], ["Br", "2i", 0.0415, 0.4347, 0.1154], ["Br", "2i", 0.0686, 0.8433, 0.2364], ["Br", "2i", 0.113, 0.266, 0.3393], ["Br", "2i", 0.1411, 0.6911, 0.4625], ["Br", "2i", 0.1877, 0.1057, 0.5777], ["Br", "2i", 0.2216, 0.5382, 0.6957], ["Br", "2i", 0.2729, 0.9724, 0.8039], ["Br", "2i", 0.3101, 0.3888, 0.9164], ["Br", "2i", 0.3575, 0.8056, 0.035], ["Br", "2i", 0.3933, 0.2335, 0.1616], ["Br", "2i", 0.4201, 0.654, 0.263], ["Br", "2i", 0.4596, 0.0644, 0.3846]], "relaxed_in": "r²SCAN+rVV10", "starting_structure": "a guess, made by putting other elements into another crystal's structure, and relaxing or resizing it with learned potentials"}, "values": {"mean_charges_e": {"Y": 1.71, "Fe": -2.86, "Br": -0.76}, "charges_of_unlike_sites_e": {"Y1": 1.7, "Y2": 1.61, "Y3": 1.65, "Y4": 2.03, "Y5": 1.67, "Y6": 1.65, "Y7": 1.69}, "mean_basin_volumes_Å3": {"Y": 16.5, "Fe": 31.7, "Br": 37.7}}, "ground_state": {"method": "r²SCAN+rVV10", "program": "our DFT code", "energy_above_hull_meV_per_atom": 0, "magnetic_order": "ferrimagnetic", "kind_of_order_is_decided_in_this_method": false}, "notes_on_the_results": {"notes": ["The remaining notes are on the crystal's structure and ground state.", "The crystal's relaxation began in space group R-3 with 20 atoms in the primitive cell, and didn't keep that symmetry.", "The magnetic order is undecided, since an order that lay near or below parallel spins in rougher runs has no final run on this structure."]}, "run_times": {"this_property": ["Our DFT code, r²SCAN+rVV10 single point with Bader charges (40 atoms, 108 k-points, spin-polarised): 23 min on 16 vCPUs (Intel Xeon)."]}}